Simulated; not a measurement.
{"property": "how strain changes a point defect's energies", "host": "zinc-blende AlAs", "formula": "AlAs", "defect": "Si on a site of Al", "symbol": "Si_Al", "method": "Plane-wave PAW DFT, in a supercell of 256 sites with one k-point away from Γ, Gaussian smearing of 0.01 eV and no symmetry, at 0 K and without vibrations, dispersion or spin–orbit coupling. Each charge starts from its own lowest site, structure and spin, which a search of many sites, rebonded shapes and random moves had found in r²SCAN and HSE06, without strain and with an older build. HSE06 relaxed the atoms to 0.005 eV/Å without strain, and to 0.01 at each strain of the series. DD-r²SCAN and r²SCAN each moved the atoms again, without strain. Each method has its own lattice and elastic constants, and its cutoff's middle is 390 eV in HSE06, 450 eV in DD-r²SCAN and 450 eV in r²SCAN. DD-r²SCAN is a dielectric-dependent global hybrid on r²SCAN, whose 12.1% of exact exchange is the inverse of r²SCAN's optical permittivity. G₀W₀ gives only the slope of the host's gap, on r²SCAN's orbitals and lattice and among 6×6×6 k-points. Each relaxed cell was searched for lower electronic states. A strained one starts from the unstrained structure and magnetic order, so another form may come lower under strain. Dipoles come from the stress less the perfect supercell's, averaged over the defect's own symmetry. Charged formation energies have Kumagai and Oba's correction, with r²SCAN's static permittivity and its slope in the strain. Their dipoles take the band edge's own slope, in place of the program's estimated offset.", "known_error": "Against measurements, and as a share of their mean size, HSE06 missed the volumes of 12 dopants in Si, Ge, GaAs and diamond by 20% on average, the pressure shifts of 16 levels in Si, Ge, GaAs and InP by 19%, and the traceless dipoles of 6 defects in Si and diamond by 26%, with every clear sign right. Most of those levels' shifts are largely the band's own. No other host was checked, and so no oxide or nitride.", "definitions": "Strain and stress are positive in tension. The conventional cell's a lies along x and its b in the plane of x and y, and tensors are listed as xx, yy, zz, yz, xz and xy. The elastic dipole is minus the formation energy's slope in the strain, with the atoms' chemical potentials fixed. The relaxation volume is that energy's slope in the pressure, where 1 Å³ is 6.24 meV/GPa. It's the crystal's change of volume at a fixed number of sites. An atom's listed neighbours are only its nearest, and may leave out bonds that are over about a tenth longer. A charged defect's values depend on where its electrons go, and have the Fermi level tied to the valence band's top unless they name the conduction band. Where a strain splits either edge, dipoles and slopes take its mean, while the series takes the highest valence state and the lowest conduction one. Under biaxial strain the crystal is a film on the named plane with a free face, and under uniaxial stress a bar along the named direction with free sides, both by linear elasticity.", "notes": [], "host_crystal": {"space_group": "F-43m", "a_b_c_Å": {"HSE06": [5.683, 5.683, 5.683], "DD-r²SCAN": [5.668, 5.668, 5.668], "r²SCAN": [5.679, 5.679, 5.679]}, "volume_per_atom_Å3": {"HSE06": 22.94, "DD-r²SCAN": 22.76, "r²SCAN": 22.89}, "bulk_modulus_GPa": {"HSE06": 76, "DD-r²SCAN": 78, "r²SCAN": 76}, "elastic_constants_in_HSE06_GPa": {"C11": 116, "C12": 55, "C44": 57}, "band_gap_eV": {"HSE06": 2.09, "DD-r²SCAN": 2.34, "r²SCAN": 1.81}, "gap_under_pressure_meV_per_GPa": {"HSE06": -21.4, "DD-r²SCAN": -18.2, "r²SCAN": -19.6, "G₀W₀": -13.2}, "dipole_to_add_per_unit_charge_for_the_conduction_band_in_HSE06_eV": [-1.6, -1.6, -1.6, 0.0, 0.0, 0.0]}, "states": [{"charge": 1, "net_spin_μB": 0, "structure_in_HSE06": {"point_group_within_0.04_Å": "-43m", "in_words": "One Si has 4 As at 2.39 Å, and lies on a site of Al, which in the perfect crystal has 4 neighbours at a mean 2.46 Å.", "nearest_atoms_Å": ["Si 0.00 0.00 0.00", "As -1.38 -1.38 -1.38", "As 1.38 1.38 -1.38", "As 1.38 -1.38 1.38", "As -1.38 1.38 1.38"]}, "Bader_charges_and_volumes_in_HSE06": "Si +1.24 e and 14.3 Å³; the perfect host's Al +2.07 e and 7.4 Å³; the perfect host's As -2.07 e and 38.5 Å³", "elastic_dipole_eV": {"HSE06": [-2.0, -2.0, -2.0, 0.0, 0.0, 0.0], "DD-r²SCAN": [-2.1, -2.1, -2.1, 0.0, 0.0, 0.0], "r²SCAN": [-1.9, -1.9, -1.9, 0.0, 0.0, 0.0]}, "relaxation_volume_Å3": {"HSE06": -4.3, "DD-r²SCAN": -4.3, "r²SCAN": -3.9}, "relaxation_volume_with_the_Fermi_level_at_the_conduction_band_Å3": {"HSE06": -7.7, "DD-r²SCAN": -7.2, "r²SCAN": -7.1}, "slopes_of_the_formation_energy": {"meV_per_%_of_biaxial_strain": {"(0 0 1)": {"HSE06": 21, "DD-r²SCAN": 22, "r²SCAN": 20}}, "meV_per_%_of_strain_under_uniaxial_stress": {"[1 1 0]": {"HSE06": 10, "DD-r²SCAN": 11, "r²SCAN": 10}}}}], "agreement_of_the_methods": "Each of the defect's volumes and slopes has 3 methods. Of the 4 that aren't close to zero, they agree on every sign, and their range is a median 9% of the largest size.", "series_in_HSE06": {"hydrostatic_pressure": {"volume_change_%": [-1.5, 0.0, 1.5], "pressure_GPa": [1.17, 0.0, -1.1], "band_gap_eV": [2.066, 2.091, 2.114], "charge_+1": {"change_in_formation_energy_meV": [-30, 0, 30], "the_same_at_the_conduction_band_meV": [-55, 0, 53], "mean_distance_from_Si_to_its_4_nearest_As_Å": [2.381, 2.393, 2.405]}}, "biaxial_strain_on_(0 0 1)": {"strain_%": [-2.0, -1.0, 0.0, 1.0, 2.0], "stress_GPa": [-2.53, -1.23, 0.0, 1.15, 2.24], "volume_change_per_unit_strain": 1.05, "band_gap_eV": [1.918, 2.006, 2.091, 1.98, 1.877], "rise_of_the_valence_top_beyond_its_mean_slope_meV": [76, 36, 0, 65, 129], "what_spin–orbit_coupling_would_add_to_that_rise_meV": [1, 0, 0, -27, -43], "charge_+1": {"change_in_formation_energy_meV": [34, 14, 0, 86, 170], "the_same_at_the_conduction_band_meV": [-139, -71, 0, -25, -44], "mean_distance_from_Si_to_its_4_nearest_As_Å": [2.377, 2.385, 2.393, 2.401, 2.409]}}, "uniaxial_stress_along_[1 1 0]": {"strain_%": [-1.0, 0.0, 1.0], "stress_GPa": [-1.19, 0.0, 1.14], "volume_change_per_unit_strain": 0.51, "band_gap_eV": [2.005, 2.091, 2.03], "rise_of_the_valence_top_beyond_its_mean_slope_meV": [62, 0, 31], "what_spin–orbit_coupling_would_add_to_that_rise_meV": [-25, 0, -3], "charge_+1": {"change_in_formation_energy_meV": [51, 0, 42], "the_same_at_the_conduction_band_meV": [-35, 0, -20], "mean_distance_from_Si_to_its_4_nearest_As_Å": [2.389, 2.393, 2.396]}}}, "run_times": ["HSE06 relaxation and search for lower states of the perfect supercell, in the DFT code (256 atoms): 62 s on one H200.", "HSE06 relaxation and search for lower states, in the DFT code (256 atoms): 70 s on one H200.", "HSE06 relaxations and searches for lower states under strain of the perfect supercell, in the DFT code, 2 runs (256 atoms): 112 to 215 s each on one H200.", "HSE06 relaxations and searches for lower states under strain of the perfect supercell, in the DFT code (256 atoms): 128 s on one H100.", "HSE06 relaxations and searches for lower states under strain, in the DFT code (256 atoms): 466 s on one H200.", "DD-r²SCAN relaxation and search for lower states of the perfect supercell, in the DFT code (256 atoms): 93 s on one H100.", "DD-r²SCAN relaxation and search for lower states, in the DFT code (256 atoms): 94 s on one H200.", "r²SCAN relaxation and search for lower states of the perfect supercell, in the DFT code (256 atoms): 180 s on 32 vCPUs (AMD EPYC).", "r²SCAN relaxation and search for lower states, in the DFT code (256 atoms): 296 s on 32 vCPUs (AMD EPYC)."]}